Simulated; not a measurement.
{"series": "Local modes of La_Hf–H_i in monoclinic HfO₂, by charge", "what_changes": "the charge", "about": "These values are gathered from the members' own records, and the series may have further members that aren't given here. A pair of members is compared in the methods that have both. The methods disagree on it if two put it in opposite orders, each by more than any stated margin, and it's otherwise too close to tell if one is within that margin. Signs are counted likewise. A percentage is null where the mean size is within the margin. Agreement between methods doesn't show that they're right.", "quantities": [{"quantity": "the harmonic wavenumber of the highest local vibrational mode of the defect's light atoms and their neighbours, in cm⁻¹", "methods_and_checks": ["Plane-wave PAW DFT in VASP, by finite displacements, in cells of 64 to 224 sites. Each method relaxes the defect itself, on one fixed lattice. A mode counts as local only outside the host's phonon bands, so a defect with none may still vibrate faster than one whose mode lies in a gap between them. Another method's value is for the mode that is highest in r²SCAN, though it may not be that method's own highest. It's r²SCAN's value times their ratio, which may be from a smaller cell or fewer k-points. A small v is a vacancy. For modes of H, r²SCAN passed a check against 43 measured lines, mostly stretches, in Si, Ge, III–V and II–VI compounds and oxides. Taking the anharmonic fundamental where one is given, it was 3.3% off on average and 12% at worst, and its changes between defects in one host were 15% off, with the right sign in all 61 that were over 3%. Ten of those stretches have only a harmonic value, which was 5% too high on average. With the same anharmonic shifts, HSE06 was about 4% off (mostly too high), PBEsol 6% (mostly too low) and RPBE 3%."], "members": [{"member": "-2", "note": "In r²SCAN it lies 66% above the host's phonon bands. The light atom with the largest share is H (97%), which is nearest to Hf at 2.04 Å and Hf at 2.10 Å.", "r²SCAN": 1364.0, "HSE06": 1371.0, "PBEsol": 1307.0, "RPBE": 1355.0}, {"member": "0", "note": "In r²SCAN it lies 327% above the host's phonon bands. The light atom with the largest share is H (94%), which is nearest to O at 0.98 Å and Hf at 2.37 Å.", "r²SCAN": 3505.0, "HSE06": 3622.0, "PBEsol": 3272.0, "RPBE": 3450.0}, {"member": "+1", "note": "In r²SCAN it lies 326% above the host's phonon bands. The light atom with the largest share is H (94%), which is nearest to O at 0.98 Å and Hf at 2.33 Å.", "r²SCAN": 3498.0, "RPBE": 3427.0}], "agreement": {"margin": 10.0, "all methods": {"on_each_member's_sign": {"agree": 3, "disagree": 0}, "on_each_pair's_order": {"agree": 2, "disagree": 0, "too_close_to_tell": 1}}, "RPBE against r²SCAN": {"on_each_member's_sign": {"agree": 3, "disagree": 0}, "on_each_pair's_order": {"agree": 2, "disagree": 0, "too_close_to_tell": 1}, "mean_difference": -45.0, "mean_absolute_difference_as_percent_of_the_mean_size": 1.6, "mean_absolute_difference_in_changes_between_members_as_percent_of_their_mean_size": 2.9}, "HSE06 against r²SCAN": {"on_each_member's_sign": {"agree": 2, "disagree": 0}, "on_each_pair's_order": {"agree": 1, "disagree": 0}, "mean_difference": 62.0, "mean_absolute_difference_as_percent_of_the_mean_size": 2.5, "mean_absolute_difference_in_changes_between_members_as_percent_of_their_mean_size": 5.1}, "PBEsol against r²SCAN": {"on_each_member's_sign": {"agree": 2, "disagree": 0}, "on_each_pair's_order": {"agree": 1, "disagree": 0}, "mean_difference": -145.0, "mean_absolute_difference_as_percent_of_the_mean_size": 6.0, "mean_absolute_difference_in_changes_between_members_as_percent_of_their_mean_size": 8.2}}}]}